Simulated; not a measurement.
{"material": "P2₁/c La₂SiO₅(10-1) on I4/mmm BaO₂(001)", "family": "junctions of semiconductors and insulators", "design": {"substrate": "BaO2", "film": "La2SiO5", "fit": 1}, "method": "One abrupt interface between two stoichiometric slabs in vacuum, at 0 K, with the film strained to the substrate. Indices are on the axes of each space group's standard setting. Each crystal was relaxed beforehand in r²SCAN+rVV10 in VASP. The learned potential PET-MAD ranked its faces and endings, and with D3 chose the arrangement, and but for magnetic metals and some other magnets set the film's thinning and inner displacements and each slab's far face, which DFT holds as they are. r²SCAN+rVV10 in our DFT code (PAW, 480 eV, dipole correction) relaxed up to 6 Å on each side of the interface, and the same atoms of each slab alone, for up to three pairs of endings. The values are those of the pair with the highest work of separation less the cost of its two cuts, which is the potential's less what the bare slabs gain in DFT. Band edges are those of the unstrained bulk crystals in HSE06, plus any spin–orbit shift from r²SCAN in VASP, lined up by the atoms' potentials in each slab's middle, and followed to the interface along any field there.", "check_against_measurements": {"summary": "The valence offsets were compared with published measurements on 103 pairs, whatever face was measured, and the conduction offsets on 40, many of them derived from measured gaps. They were 0.91 and 0.93 eV off (root mean square). Half of the valence offsets were within 0.38 eV, but 19 missed by over 1 eV, and the worst by 3.9 eV. Sorted afterwards, those with a face that is said to be made neutral by a partly filled plane, or with a warning of a field, did no better than predicting no change, and those with a gap of over 6 eV were about 1.2 eV off. The work and the dipole are unchecked. About a fifth of the library was added after this comparison: most of its magnets, ordered alloys and semimetals, every crystal of over 24 atoms, and those with Pr, Nd or a noble gas.", "properties": {"valence offset": {"bar": "missed, with a mean error in a change of 0.92 eV, against a bar of 0.35 and 1.76 for predicting no change", "least_change_taken_as_resolved": "0.95 eV"}, "conduction offset": {"bar": "missed, with a mean error in a change of 0.70 eV, against a bar of 0.35 and 1.42 for predicting no change", "least_change_taken_as_resolved": "0.95 eV"}}}, "known_limit": "Our DFT code often warns that a k-mesh, which is shifted off Γ, lacks the crystal's symmetry. For 107 bulk crystals with that warning, the HSE06 gaps were within 0.1 eV of VASP's. Its effect on the slabs is untested.", "warnings": ["Only those faces of La₂SiO₅ that have small cells were tried, so it may have one of lower energy.", "Nothing tests how far the two crystals would react in time, or whether this interface could be grown. Other faces, endings or oxygen contents can give very different values."], "caution": "Some of these results are doubtful; see the notes after them.", "substrate": {"formula": "BaO2", "space_group": "I4/mmm", "lattice_lengths_A": [3.79, 3.79, 6.813], "face": "(001)", "cells_in_the_ending": 1, "outer_planes_before_relaxing": "O, Ba at 0.7 Å, O at 1.5 Å", "on_the_relaxed_bare_face": "each element's outermost atom lies at a depth of 0.0 Å for O and 0.8 Å for Ba", "hse06_gap_eV": 3.86, "r2scan_rvv10_gap_without_spin_orbit_coupling_eV": 2.68, "spin_orbit_coupling_included": true, "bare_ionisation_energy_eV": 5.54, "bare_electron_affinity_eV": 1.68}, "film": {"formula": "La2SiO5", "space_group": "P2_1/c", "lattice_lengths_A": [9.279, 7.502, 7.012], "face": "(10-1)", "cells_in_the_ending": 1, "outer_planes_before_relaxing": "O₂, O₃ at 0.4 Å, La₂Si at 1.0 Å, La₂Si at 1.3 Å", "on_the_relaxed_bare_face": "each element's outermost atom lies at a depth of 0.0 Å for O, 0.9 Å for La and 1.0 Å for Si", "note": "The lattice lengths are the unstrained crystal's, and the bare levels the strained film's.", "hse06_gap_eV": 6.24, "r2scan_rvv10_gap_without_spin_orbit_coupling_eV": 5.07, "spin_orbit_coupling_included": true, "bare_ionisation_energy_eV": 7.01, "bare_electron_affinity_eV": 0.77}, "fit": "2 cells of La₂SiO₅(10-1) on 10 of BaO₂(001), with [010] along [100], in 143.7 Å² and 372 atoms; the film is strained by +1.1% and −2.1% in the plane and +0.6% along its normal", "values": {"valence_offset_eV": -0.84, "conduction_offset_eV": 1.55, "work_of_separation_J_per_m2": 0.6, "shortest_distance_across_A": 2.51, "interface_dipole_eV": 0.64, "alignment": "straddling (type I), with the lower conduction edge in BaO₂ and the higher valence edge in BaO₂"}, "standard_errors": {}, "definitions": {"valence_offset_eV": "The film's valence edge less the substrate's.", "conduction_offset_eV": "The film's conduction edge less the substrate's.", "work_of_separation_J_per_m2": "The energy to part the interface into two relaxed slabs, with the film still strained.", "shortest_distance_across_A": "The shortest distance between an atom of the substrate and one of the film.", "interface_dipole_eV": "How far joining raises the film's levels against the substrate's, from where a common vacuum level puts them."}, "search": ["the learned potential PET-MAD, with D3's dispersion, relaxed 32 placings, and has a work of separation of 0.63 J/m² for this one", "BaO₂ ends, before relaxing and in one cell of its face, in O, Ba at 0.7 Å, O at 1.5 Å", "La₂SiO₅ ends, before relaxing and in one cell of its face, in O₂, O₃ at 0.4 Å, La₂Si at 1.0 Å, La₂Si at 1.3 Å"], "other_endings": [], "bonding": "shortest distance across 2.51 Å (La–O, the film's atom first); contacts within 1.17 times their covalent radii and 0.7 Å of both atoms' shortest: La–O 4.9 per nm² at 2.51–3.19 Å, O–Ba 5.6 per nm² at 2.61–2.95 Å, Si–Ba 0.7 per nm² at 3.45 Å", "structure": {"cell_A": [[7.581, 0.0, 0.0], [0.0, 18.952, 0.0], [0.0, 0.0, 51.84]], "symbols": "O Ba O O Ba O O Ba O O Ba O O Ba O O Ba O O Ba O O Ba O O Ba O O Ba O O Ba O O Ba O O Ba O O Ba O O Ba O O Ba O O Ba O O Ba O O Ba O O Ba O O Ba O O Ba O O Ba O O Ba O O Ba O O Ba O O Ba O O Ba O O Ba O O Ba O O Ba O O Ba O O Ba O O Ba O O Ba O O Ba O O Ba O O Ba O O Ba O O Ba O O Ba O O Ba O O Ba O O Ba O O Ba O O Ba O O Ba O O Ba O O Ba O O Ba O O Ba O O Ba O O Ba O O Ba O O Ba O O Ba O O Ba O O Ba O O Ba O O Ba O O O O O O La La Si Si La La O O O O O O O O O O La La Si Si La La O O O O O O O O O O La La Si Si La La O O O O O O O O O O La La Si Si La La O O O O O O O O O O La La Si Si La La O O O O O O O O O O La La Si Si La La O O O O O O O O O O La La Si Si La La O O O O O O O O O O La La Si Si La La O O O O O O O O O O La La Si Si La La O O O O O O O O O O La La Si Si La La O O O O O O O O O O La La Si Si La La O O O O O O O O O O La La Si Si La La O O O O O", "substrate_atoms": 180, "positions_from_the_learned_potential_A": [[3.79, 3.78, 6.77], [1.89, 1.88, 7.53], [7.57, 18.94, 8.26], [1.89, 1.9, 10.17], [7.58, 18.95, 10.91], [1.9, 1.9, 11.65], [3.79, 3.79, 13.56], [1.9, 1.9, 14.31], [0.0, 0.0, 15.05], [1.9, 1.9, 16.97], [0.0, 0.0, 17.71], [1.9, 1.9, 18.46], [3.79, 3.79, 20.38], [1.91, 1.89, 21.1], [7.56, 18.92, 21.86], [1.93, 1.84, 23.7], [0.12, 18.85, 24.5], [1.88, 1.82, 25.19], [3.79, 7.57, 6.77], [1.89, 5.67, 7.53], [7.57, 3.78, 8.26], [1.89, 5.69, 10.17], [7.58, 3.78, 10.91], [1.9, 5.69, 11.65], [3.79, 7.58, 13.56], [1.9, 5.69, 14.31], [0.0, 3.79, 15.05], [1.9, 5.69, 16.97], [0.0, 3.79, 17.71], [1.9, 5.69, 18.46], [3.79, 7.58, 20.38], [1.89, 5.66, 21.1], [7.55, 3.79, 21.86], [1.85, 5.64, 23.67], [0.06, 3.69, 24.48], [1.86, 5.69, 25.15], [3.79, 11.36, 6.77], [1.89, 9.46, 7.53], [7.57, 7.57, 8.26], [1.89, 9.48, 10.17], [7.58, 7.57, 10.91], [1.9, 9.48, 11.65], [3.79, 11.37, 13.56], [1.9, 9.48, 14.31], [0.0, 7.58, 15.05], [1.9, 9.48, 16.97], [0.0, 7.58, 17.71], [1.9, 9.48, 18.46], [3.79, 11.37, 20.38], [1.88, 9.49, 21.09], [7.57, 7.6, 21.87], [1.91, 9.54, 24.0], [7.58, 7.58, 24.59], [2.05, 9.51, 25.5], [3.79, 15.15, 6.77], [1.89, 13.25, 7.53], [7.57, 11.36, 8.26], [1.89, 13.27, 10.17], [7.58, 11.36, 10.91], [1.9, 13.27, 11.65], [3.79, 15.16, 13.56], [1.9, 13.27, 14.31], [0.0, 11.37, 15.05], [1.9, 13.27, 16.97], [0.0, 11.37, 17.71], [1.9, 13.27, 18.46], [3.79, 15.16, 20.38], [1.88, 13.27, 21.1], [0.01, 11.35, 21.86], [1.77, 13.3, 23.71], [0.04, 11.46, 24.53], [1.84, 13.28, 25.2], [3.79, 18.94, 6.77], [1.89, 17.04, 7.53], [7.57, 15.15, 8.26], [1.89, 17.06, 10.17], [7.58, 15.16, 10.91], [1.9, 17.06, 11.65], [3.79, 18.95, 13.56], [1.9, 17.06, 14.31], [0.0, 15.16, 15.05], [1.9, 17.06, 16.97], [0.0, 15.16, 17.71], [1.9, 17.06, 18.46], [3.79, 18.95, 20.38], [1.9, 17.05, 21.1], [7.58, 15.21, 21.86], [2.04, 17.09, 23.75], [0.01, 15.22, 24.56], [2.05, 17.1, 25.24], [7.58, 3.78, 6.77], [5.68, 1.88, 7.53], [3.78, 18.94, 8.26], [5.68, 1.9, 10.17], [3.79, 18.95, 10.91], [5.69, 1.9, 11.65], [7.58, 3.79, 13.56], [5.69, 1.9, 14.31], [3.79, 0.0, 15.05], [5.69, 1.9, 16.97], [3.79, 0.0, 17.71], [5.69, 1.9, 18.46], [7.58, 3.79, 20.38], [5.69, 1.89, 21.1], [3.83, 18.95, 21.85], [5.78, 1.86, 23.84], [3.83, 0.04, 24.42], [5.91, 1.75, 25.32], [7.58, 7.57, 6.77], [5.68, 5.67, 7.53], [3.78, 3.78, 8.26], [5.68, 5.69, 10.17], [3.79, 3.78, 10.91], [5.69, 5.69, 11.65], [7.58, 7.58, 13.56], [5.69, 5.69, 14.31], [3.79, 3.79, 15.05], [5.69, 5.69, 16.97], [3.79, 3.79, 17.71], [5.69, 5.69, 18.46], [7.58, 7.58, 20.38], [5.68, 5.67, 21.11], [3.82, 3.79, 21.87], [5.64, 5.69, 23.98], [3.74, 3.76, 24.69], [5.49, 5.77, 25.47], [7.58, 11.36, 6.77], [5.68, 9.46, 7.53], [3.78, 7.57, 8.26], [5.68, 9.48, 10.17], [3.79, 7.57, 10.91], [5.69, 9.48, 11.65], [7.58, 11.37, 13.56], [5.69, 9.48, 14.31], [3.79, 7.58, 15.05], [5.69, 9.48, 16.97], [3.79, 7.58, 17.71], [5.69, 9.48, 18.46], [7.58, 11.37, 20.38], [5.7, 9.49, 21.11], [3.79, 7.61, 21.85], [5.68, 9.53, 23.85], [3.7, 7.61, 24.35], [5.61, 9.69, 25.33], [7.58, 15.15, 6.77], [5.68, 13.25, 7.53], [3.78, 11.36, 8.26], [5.68, 13.27, 10.17], [3.79, 11.36, 10.91], [5.69, 13.27, 11.65], [7.58, 15.16, 13.56], [5.69, 13.27, 14.31], [3.79, 11.37, 15.05], [5.69, 13.27, 16.97], [3.79, 11.37, 17.71], [5.69, 13.27, 18.46], [7.58, 15.16, 20.38], [5.7, 13.27, 21.12], [3.78, 11.36, 21.86], [5.76, 13.33, 23.73], [3.84, 11.5, 24.52], [5.76, 13.36, 25.23], [7.58, 18.94, 6.77], [5.68, 17.04, 7.53], [3.78, 15.15, 8.26], [5.68, 17.06, 10.17], [3.79, 15.16, 10.91], [5.69, 17.06, 11.65], [7.58, 18.95, 13.56], [5.69, 17.06, 14.31], [3.79, 15.16, 15.05], [5.69, 17.06, 16.97], [3.79, 15.16, 17.71], [5.69, 17.06, 18.46], [7.58, 18.95, 20.38], [5.68, 17.04, 21.09], [3.8, 15.16, 21.85], [5.61, 17.02, 23.99], [3.7, 15.05, 24.44], [5.4, 16.94, 25.47], [0.26, 5.16, 45.07], [3.58, 8.54, 44.78], [2.45, 1.6, 44.68], [5.37, 6.46, 44.56], [6.24, 1.57, 44.44], [2.29, 6.51, 44.22], [0.54, 2.9, 44.12], [6.69, 5.72, 44.04], [2.77, 9.67, 43.93], [4.41, 2.89, 43.75], [5.84, 8.79, 43.75], [2.51, 4.33, 43.43], [1.48, 8.94, 43.31], [6.28, 4.39, 43.16], [7.54, 6.8, 43.13], [3.92, 10.13, 42.82], [2.85, 6.67, 41.93], [6.88, 10.0, 41.63], [0.59, 2.91, 41.62], [5.25, 7.93, 41.48], [4.38, 3.07, 41.39], [0.75, 7.98, 41.12], [2.44, 4.39, 40.96], [3.96, 7.22, 40.85], [0.16, 1.59, 40.75], [6.24, 4.43, 40.64], [4.59, 10.31, 40.5], [0.59, 5.72, 40.21], [1.45, 10.35, 40.12], [4.38, 5.91, 39.98], [3.11, 8.26, 39.93], [6.63, 2.15, 39.67], [0.16, 8.13, 38.73], [3.69, 2.03, 38.48], [2.41, 4.37, 38.41], [5.32, 9.37, 38.28], [6.22, 4.52, 38.19], [2.22, 9.41, 37.89], [0.56, 5.84, 37.76], [6.62, 8.66, 37.65], [2.83, 3.06, 37.55], [4.35, 5.87, 37.43], [6.01, 2.3, 37.3], [2.43, 7.19, 37.01], [1.53, 2.35, 36.91], [6.2, 7.35, 36.78], [7.48, 9.69, 36.73], [3.95, 3.58, 36.47], [2.85, 9.57, 35.53], [6.9, 3.46, 35.27], [0.59, 5.81, 35.21], [5.27, 10.8, 35.08], [4.37, 5.96, 34.99], [0.79, 10.85, 34.69], [2.44, 7.28, 34.56], [3.97, 10.09, 34.45], [0.18, 4.49, 34.34], [6.23, 7.31, 34.23], [4.58, 3.74, 34.1], [0.57, 8.63, 33.81], [1.47, 3.78, 33.71], [4.38, 8.78, 33.58], [3.11, 1.65, 33.52], [6.63, 5.02, 33.26], [0.16, 1.53, 32.32], [3.72, 4.94, 32.12], [2.5, 7.35, 32.0], [5.33, 2.76, 31.86], [6.22, 7.45, 31.81], [2.21, 2.82, 31.54], [0.57, 8.77, 31.38], [6.66, 2.08, 31.24], [2.87, 5.98, 31.19], [4.37, 8.8, 31.0], [6.04, 5.17, 30.94], [2.46, 10.12, 30.55], [1.54, 5.28, 30.65], [6.17, 10.3, 30.36], [7.51, 3.21, 30.42], [3.98, 6.44, 30.06], [2.84, 3.09, 29.3], [6.89, 6.38, 28.99], [0.48, 8.89, 28.94], [5.38, 3.98, 28.68], [4.31, 8.84, 28.5], [0.99, 4.5, 28.39], [2.38, 10.23, 28.11], [3.93, 3.51, 28.16], [0.2, 7.5, 28.15], [6.17, 10.24, 27.78], [4.64, 6.62, 27.76], [0.53, 2.43, 27.58], [1.58, 6.85, 27.69], [4.0, 2.19, 27.22], [3.24, 4.71, 27.34], [6.7, 7.94, 27.02], [0.26, 14.63, 45.07], [3.58, 18.02, 44.78], [2.45, 11.08, 44.68], [5.37, 15.94, 44.56], [6.24, 11.04, 44.44], [2.29, 15.98, 44.22], [0.54, 12.37, 44.12], [6.69, 15.19, 44.04], [2.77, 0.19, 43.93], [4.41, 12.36, 43.75], [5.84, 18.27, 43.75], [2.51, 13.81, 43.43], [1.48, 18.42, 43.31], [6.28, 13.86, 43.16], [7.54, 16.27, 43.13], [3.92, 0.65, 42.82], [2.85, 16.15, 41.93], [6.88, 0.53, 41.63], [0.59, 12.39, 41.62], [5.25, 17.4, 41.48], [4.38, 12.55, 41.39], [0.75, 17.46, 41.12], [2.44, 13.86, 40.96], [3.96, 16.69, 40.85], [0.16, 11.07, 40.75], [6.24, 13.91, 40.64], [4.59, 0.83, 40.5], [0.59, 15.2, 40.21], [1.45, 0.88, 40.12], [4.38, 15.38, 39.98], [3.11, 17.73, 39.93], [6.63, 11.62, 39.67], [0.16, 17.61, 38.73], [3.69, 11.5, 38.48], [2.41, 13.85, 38.41], [5.32, 18.84, 38.28], [6.22, 14.0, 38.19], [2.22, 18.88, 37.89], [0.56, 15.32, 37.76], [6.62, 18.14, 37.65], [2.83, 12.53, 37.55], [4.35, 15.35, 37.43], [6.01, 11.78, 37.3], [2.43, 16.67, 37.01], [1.53, 11.83, 36.91], [6.2, 16.82, 36.78], [7.48, 0.22, 36.73], [3.95, 13.05, 36.47], [2.85, 0.09, 35.53], [6.9, 12.93, 35.27], [0.59, 15.28, 35.21], [5.27, 1.32, 35.08], [4.37, 15.43, 34.99], [0.79, 1.37, 34.69], [2.44, 16.76, 34.56], [3.97, 0.62, 34.45], [0.18, 13.97, 34.34], [6.23, 16.79, 34.23], [4.58, 13.22, 34.1], [0.57, 18.1, 33.81], [1.47, 13.26, 33.71], [4.38, 18.25, 33.58], [3.11, 11.13, 33.52], [6.63, 14.49, 33.26], [0.16, 11.01, 32.32], [3.68, 14.4, 32.01], [2.46, 16.78, 31.98], [5.37, 12.33, 31.89], [6.16, 16.91, 31.89], [2.23, 12.35, 31.46], [0.56, 18.12, 31.29], [6.64, 11.59, 31.24], [2.83, 15.47, 31.09], [4.38, 18.28, 30.9], [6.04, 14.74, 30.9], [2.39, 0.63, 30.58], [1.52, 14.74, 30.49], [6.31, 0.79, 30.29], [7.52, 12.64, 30.36], [3.98, 16.0, 30.04], [2.92, 12.58, 29.15], [6.6, 16.79, 29.21], [1.57, 17.42, 28.98], [5.44, 13.8, 28.67], [4.31, 18.54, 28.38], [0.9, 13.7, 28.21], [2.2, 0.76, 28.17], [4.07, 13.13, 28.08], [0.24, 17.06, 28.13], [6.13, 1.31, 27.8], [4.68, 16.35, 27.75], [0.5, 11.55, 27.44], [0.22, 15.72, 27.21], [4.31, 11.73, 27.26], [3.28, 14.35, 27.32], [7.56, 18.45, 27.27]], "relaxed_positions_A": [[3.79, 3.78, 6.77], [1.89, 1.88, 7.53], [7.57, 18.94, 8.26], [1.89, 1.9, 10.17], [7.58, 18.95, 10.91], [1.9, 1.9, 11.65], [3.79, 3.79, 13.56], [1.9, 1.9, 14.31], [0.0, 0.0, 15.05], [1.9, 1.9, 16.97], [0.0, 0.0, 17.71], [1.9, 1.9, 18.46], [3.79, 3.79, 20.38], [1.9, 1.89, 21.12], [7.56, 18.92, 21.86], [1.93, 1.82, 23.71], [0.1, 18.84, 24.53], [1.86, 1.82, 25.2], [3.79, 7.57, 6.77], [1.89, 5.67, 7.53], [7.57, 3.78, 8.26], [1.89, 5.69, 10.17], [7.58, 3.78, 10.91], [1.9, 5.69, 11.65], [3.79, 7.58, 13.56], [1.9, 5.69, 14.31], [0.0, 3.79, 15.05], [1.9, 5.69, 16.97], [0.0, 3.79, 17.71], [1.9, 5.69, 18.46], [3.79, 7.58, 20.38], [1.89, 5.66, 21.11], [7.55, 3.79, 21.86], [1.85, 5.63, 23.66], [0.06, 3.69, 24.51], [1.86, 5.69, 25.14], [3.79, 11.36, 6.77], [1.89, 9.46, 7.53], [7.57, 7.57, 8.26], [1.89, 9.48, 10.17], [7.58, 7.57, 10.91], [1.9, 9.48, 11.65], [3.79, 11.37, 13.56], [1.9, 9.48, 14.31], [0.0, 7.58, 15.05], [1.9, 9.48, 16.97], [0.0, 7.58, 17.71], [1.9, 9.48, 18.46], [3.79, 11.37, 20.38], [1.89, 9.49, 21.11], [7.57, 7.6, 21.86], [1.92, 9.53, 23.97], [7.57, 7.58, 24.6], [2.03, 9.51, 25.47], [3.79, 15.15, 6.77], [1.89, 13.25, 7.53], [7.57, 11.36, 8.26], [1.89, 13.27, 10.17], [7.58, 11.36, 10.91], [1.9, 13.27, 11.65], [3.79, 15.16, 13.56], [1.9, 13.27, 14.31], [0.0, 11.37, 15.05], [1.9, 13.27, 16.97], [0.0, 11.37, 17.71], [1.9, 13.27, 18.46], [3.79, 15.16, 20.38], [1.88, 13.27, 21.11], [0.01, 11.34, 21.86], [1.77, 13.29, 23.72], [0.04, 11.44, 24.55], [1.83, 13.28, 25.21], [3.79, 18.94, 6.77], [1.89, 17.04, 7.53], [7.57, 15.15, 8.26], [1.89, 17.06, 10.17], [7.58, 15.16, 10.91], [1.9, 17.06, 11.65], [3.79, 18.95, 13.56], [1.9, 17.06, 14.31], [0.0, 15.16, 15.05], [1.9, 17.06, 16.97], [0.0, 15.16, 17.71], [1.9, 17.06, 18.46], [3.79, 18.95, 20.38], [1.9, 17.06, 21.12], [7.58, 15.21, 21.86], [2.04, 17.1, 23.76], [0.01, 15.23, 24.57], [2.05, 17.1, 25.25], [7.58, 3.78, 6.77], [5.68, 1.88, 7.53], [3.78, 18.94, 8.26], [5.68, 1.9, 10.17], [3.79, 18.95, 10.91], [5.69, 1.9, 11.65], [7.58, 3.79, 13.56], [5.69, 1.9, 14.31], [3.79, 0.0, 15.05], [5.69, 1.9, 16.97], [3.79, 0.0, 17.71], [5.69, 1.9, 18.46], [7.58, 3.79, 20.38], [5.7, 1.89, 21.12], [3.83, 18.95, 21.85], [5.8, 1.84, 23.83], [3.83, 0.04, 24.45], [5.89, 1.76, 25.3], [7.58, 7.57, 6.77], [5.68, 5.67, 7.53], [3.78, 3.78, 8.26], [5.68, 5.69, 10.17], [3.79, 3.78, 10.91], [5.69, 5.69, 11.65], [7.58, 7.58, 13.56], [5.69, 5.69, 14.31], [3.79, 3.79, 15.05], [5.69, 5.69, 16.97], [3.79, 3.79, 17.71], [5.69, 5.69, 18.46], [7.58, 7.58, 20.38], [5.68, 5.67, 21.14], [3.82, 3.79, 21.86], [5.64, 5.67, 23.98], [3.74, 3.76, 24.71], [5.51, 5.75, 25.46], [7.58, 11.36, 6.77], [5.68, 9.46, 7.53], [3.78, 7.57, 8.26], [5.68, 9.48, 10.17], [3.79, 7.57, 10.91], [5.69, 9.48, 11.65], [7.58, 11.37, 13.56], [5.69, 9.48, 14.31], [3.79, 7.58, 15.05], [5.69, 9.48, 16.97], [3.79, 7.58, 17.71], [5.69, 9.48, 18.46], [7.58, 11.37, 20.38], [5.69, 9.5, 21.13], [3.79, 7.6, 21.85], [5.66, 9.53, 23.84], [3.7, 7.61, 24.36], [5.6, 9.67, 25.31], [7.58, 15.15, 6.77], [5.68, 13.25, 7.53], [3.78, 11.36, 8.26], [5.68, 13.27, 10.17], [3.79, 11.36, 10.91], [5.69, 13.27, 11.65], [7.58, 15.16, 13.56], [5.69, 13.27, 14.31], [3.79, 11.37, 15.05], [5.69, 13.27, 16.97], [3.79, 11.37, 17.71], [5.69, 13.27, 18.46], [7.58, 15.16, 20.38], [5.7, 13.27, 21.14], [3.78, 11.37, 21.86], [5.76, 13.33, 23.75], [3.84, 11.5, 24.54], [5.75, 13.35, 25.23], [7.58, 18.94, 6.77], [5.68, 17.04, 7.53], [3.78, 15.15, 8.26], [5.68, 17.06, 10.17], [3.79, 15.16, 10.91], [5.69, 17.06, 11.65], [7.58, 18.95, 13.56], [5.69, 17.06, 14.31], [3.79, 15.16, 15.05], [5.69, 17.06, 16.97], [3.79, 15.16, 17.71], [5.69, 17.06, 18.46], [7.58, 18.95, 20.38], [5.68, 17.04, 21.11], [3.8, 15.15, 21.85], [5.6, 17.01, 23.97], [3.7, 15.05, 24.46], [5.42, 16.94, 25.44], [0.26, 5.15, 45.08], [3.57, 8.54, 44.8], [2.45, 1.6, 44.69], [5.37, 6.46, 44.57], [6.24, 1.56, 44.45], [2.29, 6.5, 44.24], [0.54, 2.89, 44.14], [6.69, 5.72, 44.06], [2.77, 9.66, 43.95], [4.41, 2.89, 43.76], [5.84, 8.79, 43.77], [2.51, 4.33, 43.44], [1.48, 8.94, 43.33], [6.28, 4.39, 43.18], [7.54, 6.79, 43.14], [3.92, 10.13, 42.83], [2.85, 6.67, 41.95], [6.88, 10.0, 41.65], [0.59, 2.91, 41.63], [5.24, 7.93, 41.5], [4.38, 3.07, 41.4], [0.75, 7.98, 41.13], [2.44, 4.39, 40.98], [3.96, 7.21, 40.86], [0.16, 1.59, 40.77], [6.24, 4.43, 40.65], [4.58, 10.31, 40.51], [0.59, 5.72, 40.22], [1.44, 10.35, 40.13], [4.38, 5.91, 40.0], [3.11, 8.26, 39.94], [6.63, 2.14, 39.69], [0.16, 8.13, 38.74], [3.69, 2.02, 38.49], [2.41, 4.37, 38.43], [5.32, 9.37, 38.29], [6.22, 4.52, 38.2], [2.22, 9.41, 37.91], [0.56, 5.84, 37.78], [6.61, 8.66, 37.67], [2.82, 3.05, 37.56], [4.35, 5.87, 37.45], [6.0, 2.3, 37.32], [2.43, 7.19, 37.02], [1.53, 2.35, 36.93], [6.2, 7.35, 36.79], [7.48, 9.69, 36.74], [3.95, 3.58, 36.48], [2.85, 9.57, 35.54], [6.9, 3.46, 35.28], [0.59, 5.8, 35.22], [5.26, 10.8, 35.09], [4.36, 5.96, 35.0], [0.79, 10.85, 34.7], [2.44, 7.28, 34.57], [3.97, 10.09, 34.46], [0.18, 4.49, 34.35], [6.23, 7.31, 34.25], [4.58, 3.74, 34.11], [0.57, 8.63, 33.82], [1.47, 3.78, 33.72], [4.38, 8.78, 33.59], [3.11, 1.65, 33.54], [6.63, 5.01, 33.28], [0.16, 1.53, 32.34], [3.71, 4.93, 32.12], [2.49, 7.34, 32.0], [5.32, 2.75, 31.85], [6.22, 7.44, 31.8], [2.2, 2.82, 31.55], [0.57, 8.77, 31.4], [6.65, 2.08, 31.25], [2.86, 5.97, 31.2], [4.36, 8.78, 31.03], [6.03, 5.16, 30.95], [2.46, 10.12, 30.56], [1.52, 5.28, 30.65], [6.16, 10.28, 30.38], [7.5, 3.19, 30.41], [3.97, 6.44, 30.07], [2.84, 3.09, 29.28], [6.9, 6.37, 28.98], [0.49, 8.87, 28.95], [5.38, 3.98, 28.65], [4.3, 8.84, 28.5], [0.99, 4.5, 28.4], [2.39, 10.24, 28.15], [3.93, 3.51, 28.14], [0.19, 7.49, 28.14], [6.17, 10.23, 27.82], [4.65, 6.61, 27.78], [0.52, 2.45, 27.53], [1.56, 6.85, 27.63], [4.0, 2.19, 27.2], [3.24, 4.72, 27.32], [6.68, 7.95, 27.03], [0.26, 14.63, 45.08], [3.57, 18.01, 44.8], [2.45, 11.07, 44.69], [5.37, 15.94, 44.57], [6.24, 11.04, 44.45], [2.29, 15.98, 44.24], [0.54, 12.37, 44.14], [6.69, 15.19, 44.06], [2.77, 0.19, 43.95], [4.41, 12.36, 43.76], [5.84, 18.27, 43.77], [2.51, 13.8, 43.44], [1.48, 18.42, 43.33], [6.28, 13.86, 43.18], [7.54, 16.27, 43.14], [3.92, 0.65, 42.83], [2.85, 16.14, 41.95], [6.88, 0.52, 41.65], [0.59, 12.38, 41.63], [5.24, 17.4, 41.5], [4.38, 12.55, 41.4], [0.75, 17.46, 41.13], [2.44, 13.86, 40.98], [3.96, 16.69, 40.86], [0.16, 11.06, 40.77], [6.24, 13.91, 40.65], [4.58, 0.83, 40.51], [0.59, 15.2, 40.22], [1.44, 0.87, 40.13], [4.38, 15.38, 40.0], [3.11, 17.73, 39.94], [6.63, 11.62, 39.69], [0.16, 17.61, 38.74], [3.69, 11.5, 38.49], [2.41, 13.85, 38.43], [5.32, 18.84, 38.29], [6.22, 14.0, 38.2], [2.22, 18.88, 37.91], [0.56, 15.32, 37.78], [6.61, 18.13, 37.67], [2.82, 12.53, 37.56], [4.35, 15.35, 37.45], [6.0, 11.78, 37.32], [2.43, 16.66, 37.02], [1.53, 11.83, 36.93], [6.2, 16.82, 36.79], [7.48, 0.22, 36.74], [3.95, 13.05, 36.48], [2.85, 0.09, 35.54], [6.9, 12.93, 35.28], [0.59, 15.28, 35.22], [5.26, 1.32, 35.09], [4.36, 15.43, 35.0], [0.79, 1.37, 34.7], [2.44, 16.75, 34.57], [3.97, 0.61, 34.46], [0.18, 13.97, 34.35], [6.23, 16.78, 34.25], [4.58, 13.21, 34.11], [0.57, 18.1, 33.82], [1.47, 13.26, 33.72], [4.38, 18.25, 33.59], [3.11, 11.13, 33.54], [6.63, 14.49, 33.28], [0.16, 11.0, 32.34], [3.66, 14.38, 32.0], [2.46, 16.78, 31.99], [5.36, 12.34, 31.88], [6.16, 16.91, 31.89], [2.22, 12.35, 31.49], [0.56, 18.12, 31.31], [6.63, 11.59, 31.25], [2.82, 15.46, 31.09], [4.37, 18.27, 30.94], [6.02, 14.73, 30.92], [2.4, 0.63, 30.58], [1.5, 14.76, 30.49], [6.31, 0.78, 30.29], [7.52, 12.63, 30.36], [3.98, 16.0, 30.04], [2.92, 12.59, 29.14], [6.6, 16.77, 29.21], [1.58, 17.42, 28.97], [5.45, 13.79, 28.65], [4.31, 18.54, 28.35], [0.88, 13.71, 28.22], [2.21, 0.76, 28.19], [4.08, 13.14, 28.07], [0.24, 17.06, 28.13], [6.12, 1.32, 27.83], [4.7, 16.34, 27.77], [0.5, 11.55, 27.43], [0.22, 15.72, 27.21], [4.32, 11.72, 27.25], [3.3, 14.35, 27.29], [7.54, 18.45, 27.28]], "largest_force_eV_per_A": 0.049}, "notes_on_the_results": {"warnings": ["The joined cell has rearranged, moving an atom of O in La₂SiO₅ by 1.5 Å, and another search could end elsewhere."]}, "run_times": ["structure search with the learned potential PET-MAD and D3 (372 atoms): 1,087 s on 16 vCPUs (AMD EPYC).", "r²SCAN+rVV10 potentials and edges of a bulk crystal in our DFT code, 2 runs (3 to 32 atoms): 4 to 19 s each on 16 vCPUs (Intel Xeon).", "HSE06 band edges of a bulk crystal in our DFT code (3 atoms): 8 s on 16 vCPUs (AMD EPYC).", "HSE06 band edges of a bulk crystal in our DFT code (32 atoms): 12 s on 60 vCPUs (AMD EPYC).", "r²SCAN+rVV10 relaxation of a slab in our DFT code, 3 runs (180 to 372 atoms): 129 to 3,888 s each on 16 vCPUs (AMD EPYC).", "r²SCAN+rVV10 single point of a slab in our DFT code (372 atoms): 694 s on 60 vCPUs (Intel Xeon).", "r²SCAN+rVV10 single point of a slab in our DFT code, 2 runs (180 to 192 atoms): 100 to 612 s each on 16 vCPUs (AMD EPYC, Intel Xeon)."]}